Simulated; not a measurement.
{"material": "P-6m2 MoP(10-10) on I-43d Bi₄Si₃O₁₂(100)", "family": "metals on semiconductors and insulators", "design": {"substrate": "Bi4Si3O12", "film": "MoP", "fit": 1}, "method": "One abrupt interface between two stoichiometric slabs in vacuum, at 0 K, with the film strained to the substrate. Indices are on the axes of each space group's standard setting. Each crystal was relaxed beforehand in r²SCAN+rVV10 in VASP. The learned potential PET-MAD ranked its faces and endings, and with D3 chose the arrangement, and but for magnetic metals and some other magnets set the film's thinning and inner displacements and each slab's far face, which DFT holds as they are. r²SCAN+rVV10 in our DFT code (PAW, 480 eV, dipole correction) relaxed up to 6 Å on each side of the interface, and the same atoms of each slab alone, for up to three pairs of endings. The values are those of the pair with the highest work of separation less the cost of its two cuts, which is the potential's less what the bare slabs gain in DFT. Band edges are those of the unstrained bulk crystals in HSE06, plus any spin–orbit shift, lined up by the atoms' potentials in each slab's middle, and followed to the interface along any field there. The spin–orbit shifts of Bi₄Si₃O₁₂ are HSE06's own, on that build. They're how far the whole zone's edges move, against the mean potential, when the coupling is turned on.", "check_against_measurements": {"summary": "The barriers were compared with published measurements on 249 pairs, whatever face was measured and with a pair's two barriers related by its measured gap, and were 0.45 eV off for electrons and 0.53 for holes (root mean square), with the largest misses on wide gaps. Their differences between two substrates under one metal beat predicting none, though for electrons only narrowly without the gaps of over 5 eV, but those between two metals on one substrate didn't: they were 0.44 eV off against 0.38, though 70% of those measured at 0.2 eV or more had the right sign. The works were compared with those of 62 pairs, mostly from liquid drops on ceramics or glass and then raised by 28% (the median by which the solid metals' calculated surface energies exceed their liquids' measured surface tensions), and were 0.76 J/m² too high on average, most of all on nitrides, SiC and diamond, and their differences were worse than predicting none (1.04 against 0.54 J/m²). The dipole is unchecked. Where two metals' barriers were calculated to differ by 0.65 eV or more, the measured difference was typically a third of that, so a ranking of metals is the calculation's, and may not hold in real contacts. The 25 electron barriers that were calculated at 0.6 eV or less, with 1.5 eV or more for holes, were 0.5 eV too low on average. About a fifth of the library was added after this comparison: most of its magnets, ordered alloys and semimetals, every crystal of over 24 atoms, and those with Pr, Nd or a noble gas. Eleven electron barriers with those metals, seven of them Cr's, were then 0.77 eV off, or 0.43 without Cr on BN, which was 2.2 eV too low. Three more were stopped unfinished.", "properties": {"electron barrier": {"bar": "missed, with an error in a change of substrate of 0.63 eV, against a bar of 0.40 and 1.31 for predicting no change", "least_change_taken_as_resolved": "0.65 eV"}, "hole barrier": {"bar": "missed, with an error in a change of substrate of 0.80 eV, against a bar of 0.40 and 1.71 for predicting no change", "least_change_taken_as_resolved": "0.8 eV"}}, "failed": {"a barrier's change between two metals on one substrate": "an error of 0.44 eV, against a bar of 0.40 and 0.38 for predicting no change", "work of separation": "an error in a change of 1.04 J/m², against a bar of 0.45 and 0.54 for predicting no change"}}, "known_limit": "Against measurements of liquid metals on crystals with a gap, this method's works of separation did worse than predicting no change. They are those of ideal, clean faces, and can be many times the measured ones, above all on diamond, SiC and nitrides.", "warnings": ["Only those faces of Bi₄Si₃O₁₂ that have small cells were tried, so it may have one of lower energy.", "Nothing tests how far the two crystals would react in time, or whether this interface could be grown. Other faces, endings or oxygen contents can give very different values."], "caution": "Some of these results are doubtful; see the notes after them.", "substrate": {"formula": "Bi4Si3O12", "space_group": "I-43d", "lattice_lengths_A": [10.239, 10.239, 10.239], "face": "(100)", "cells_in_the_ending": 1, "outer_planes_before_relaxing": "O, O at 0.6 Å, Si at 1.2 Å, O₃ at 1.7 Å (the cut goes through a plane of Si₂, and leaves it partly filled, with Si)", "on_the_relaxed_bare_face": "each element's outermost atom lies at a depth of 0.0 Å for O, 1.1 Å for Si and 1.4 Å for Bi", "hse06_gap_eV": 4.69, "r2scan_rvv10_gap_without_spin_orbit_coupling_eV": 4.54, "spin_orbit_coupling_included": true, "bare_ionisation_energy_eV": 7.45, "bare_electron_affinity_eV": 2.76}, "film": {"formula": "MoP", "space_group": "P-6m2", "lattice_lengths_A": [3.229, 3.229, 3.18], "face": "(10-10)", "cells_in_the_ending": 1, "outer_planes_before_relaxing": "P, Mo at 0.9 Å, P at 2.8 Å", "on_the_relaxed_bare_face": "each element's outermost atom lies at a depth of 0.0 Å for P and 1.0 Å for Mo", "note": "The lattice lengths are the unstrained crystal's, and the bare levels the strained film's.", "bare_work_function_eV": 5.43}, "fit": "10 cells of MoP(10-10) on 1 of Bi₄Si₃O₁₂(100), in 104.8 Å² and 252 atoms; the film is strained by +1.8% and +0.3% in the plane and −0.8% along its normal", "values": {"electron_barrier_eV": 1.82, "hole_barrier_eV": 2.87, "work_of_separation_J_per_m2": 0.78, "shortest_distance_across_A": 1.62, "interface_dipole_eV": 0.86}, "standard_errors": {}, "definitions": {"electron_barrier_eV": "The substrate's conduction edge less the Fermi level.", "hole_barrier_eV": "The Fermi level less the substrate's valence edge.", "work_of_separation_J_per_m2": "The energy to part the interface into two relaxed slabs, with the film still strained.", "shortest_distance_across_A": "The shortest distance between an atom of the substrate and one of the film.", "interface_dipole_eV": "How far joining raises the film's levels against the substrate's, from where a common vacuum level puts them."}, "search": ["the learned potential PET-MAD, with D3's dispersion, relaxed 32 placings, and has a work of separation of 1.09 J/m² for this one", "Bi₄Si₃O₁₂ ends, before relaxing and in one cell of its face, in O, O at 0.6 Å, Si at 1.2 Å, O₃ at 1.7 Å (the cut goes through a plane of Si₂, and leaves it partly filled, with Si)", "MoP ends, before relaxing and in one cell of its face, in P, Mo at 0.9 Å, P at 2.8 Å"], "other_endings": [], "bonding": "shortest distance across 1.62 Å (P–O, the film's atom first); contacts within 1.17 times their covalent radii and 0.7 Å of both atoms' shortest: P–O 2.9 per nm² at 1.62–1.66 Å, P–Bi 2.9 per nm² at 2.69–2.87 Å", "structure": {"cell_A": [[10.239, 0.0, 0.0], [0.0, 10.239, 0.0], [0.0, 0.0, 48.0]], "symbols": "O O Si O O O Bi Bi O Si O O Bi Bi O O O O Si Si O O O O Bi Bi O O Si O O Bi Bi O O O O Si Si O O O O Bi Bi O O Si O O Bi Bi O O O O Si Si O O O O Bi Bi O O Si O O Bi Bi O O O O Si Si O O O O Bi Bi O O Si O O Bi Bi O O O O Si Si O O O O Bi Bi O O Si O O Bi Bi O O O O Si Si O O O O Bi Bi O O Si O O Bi Bi O O O O Si Si O O O O Bi Bi O O Si O Bi Bi O O O Si O O Mo P Mo P Mo P Mo P Mo P Mo P Mo P Mo P Mo P Mo P Mo P Mo P Mo P Mo P Mo P Mo P Mo P Mo P Mo P Mo P Mo P Mo P Mo P Mo P Mo P Mo P Mo P Mo P Mo P Mo P Mo P Mo P Mo P Mo P Mo P Mo P Mo P Mo P Mo P Mo P Mo P Mo P Mo P Mo P Mo P Mo P Mo P Mo P Mo P Mo P", "substrate_atoms": 152, "positions_from_the_learned_potential_A": [[3.49, 2.33, 6.6], [5.06, 0.03, 6.64], [4.61, 1.43, 7.3], [4.05, 5.01, 7.75], [1.18, 4.82, 7.86], [3.74, 0.78, 8.61], [1.82, 2.1, 8.11], [3.84, 8.92, 7.87], [5.82, 2.28, 8.06], [2.65, 5.07, 8.54], [5.63, 8.19, 8.51], [9.8, 1.55, 8.5], [9.57, 5.41, 9.24], [5.77, 4.24, 8.86], [7.5, 6.41, 9.19], [8.19, 3.72, 8.86], [2.71, 3.66, 9.5], [2.65, 6.43, 9.41], [9.01, 2.44, 9.54], [6.51, 7.58, 9.71], [1.73, 1.22, 10.3], [3.14, 9.02, 10.12], [7.3, 8.87, 10.4], [8.12, 1.49, 10.53], [9.4, 9.43, 10.61], [5.98, 0.85, 10.55], [10.0, 3.43, 10.52], [5.53, 6.95, 10.88], [2.54, 0.01, 11.01], [5.63, 3.02, 10.98], [9.67, 7.29, 11.04], [1.87, 3.36, 11.51], [3.34, 6.97, 11.34], [3.84, 4.78, 11.77], [1.18, 5.47, 11.64], [1.36, 9.54, 11.93], [3.79, 0.63, 11.88], [0.01, 6.4, 12.28], [5.08, 3.88, 12.28], [8.9, 9.62, 12.66], [6.46, 0.61, 12.66], [9.02, 5.5, 12.89], [6.34, 4.73, 12.89], [6.85, 6.85, 13.1], [8.51, 3.39, 13.1], [0.61, 7.29, 13.49], [4.51, 2.95, 13.49], [7.68, 0.0, 13.55], [0.39, 3.17, 13.61], [4.73, 7.06, 13.61], [4.29, 0.83, 14.0], [0.83, 9.41, 14.0], [2.17, 1.34, 14.22], [2.95, 8.9, 14.22], [7.06, 9.02, 14.45], [8.29, 1.22, 14.45], [3.84, 7.68, 14.83], [1.28, 2.56, 14.83], [7.06, 6.34, 15.22], [8.29, 3.9, 15.22], [2.17, 3.78, 15.45], [2.95, 6.46, 15.45], [4.29, 4.29, 15.66], [0.83, 5.95, 15.66], [4.73, 8.29, 16.05], [0.39, 1.95, 16.05], [7.68, 5.12, 16.11], [0.61, 8.06, 16.17], [4.51, 2.17, 16.17], [6.85, 8.51, 16.56], [8.51, 1.73, 16.56], [9.02, 9.85, 16.78], [6.34, 0.39, 16.78], [6.46, 4.51, 17.01], [8.9, 5.73, 17.01], [5.12, 1.28, 17.39], [10.24, 8.96, 17.39], [3.78, 4.51, 17.78], [1.34, 5.73, 17.78], [3.9, 0.39, 18.01], [1.22, 9.85, 18.01], [1.73, 1.73, 18.22], [3.39, 8.51, 18.22], [5.73, 2.17, 18.61], [9.62, 8.06, 18.61], [2.56, 5.12, 18.67], [5.5, 8.29, 18.73], [9.85, 1.95, 18.73], [9.41, 5.95, 19.12], [5.95, 4.29, 19.12], [7.29, 6.46, 19.34], [8.06, 3.78, 19.34], [1.95, 3.9, 19.57], [3.17, 6.34, 19.57], [8.96, 2.56, 19.95], [6.4, 7.68, 19.95], [1.95, 1.22, 20.34], [3.17, 9.02, 20.34], [7.29, 8.9, 20.57], [8.06, 1.34, 20.57], [9.41, 9.41, 20.78], [5.95, 0.83, 20.78], [9.85, 3.17, 21.17], [5.5, 7.06, 21.17], [2.56, 0.0, 21.23], [5.73, 2.95, 21.29], [9.62, 7.29, 21.29], [1.73, 3.39, 21.68], [3.39, 6.85, 21.68], [3.9, 4.73, 21.9], [1.22, 5.5, 21.9], [1.32, 9.65, 22.09], [3.73, 0.63, 22.19], [0.03, 6.43, 22.48], [5.12, 3.84, 22.52], [8.88, 9.58, 22.91], [6.38, 0.47, 22.89], [9.11, 5.61, 23.29], [6.38, 4.76, 23.05], [6.73, 6.87, 23.37], [8.53, 3.47, 23.38], [0.79, 7.35, 23.58], [4.56, 2.95, 23.74], [7.65, 10.19, 23.79], [0.45, 3.36, 24.04], [4.69, 7.04, 23.94], [4.27, 0.92, 24.23], [0.85, 9.47, 24.2], [2.18, 1.46, 24.68], [2.97, 8.94, 24.47], [7.07, 9.0, 24.75], [8.2, 1.27, 24.58], [3.8, 7.71, 25.16], [1.33, 2.71, 25.28], [7.08, 6.35, 25.93], [8.0, 3.87, 25.47], [2.24, 3.91, 25.93], [2.87, 6.54, 25.81], [3.82, 4.79, 27.28], [0.79, 5.86, 25.45], [4.72, 8.31, 26.34], [0.33, 2.25, 26.46], [7.93, 5.07, 26.57], [0.45, 7.93, 26.02], [6.7, 8.32, 26.89], [8.58, 1.77, 26.68], [9.4, 10.04, 26.58], [7.06, 4.34, 27.82], [9.41, 5.46, 27.04], [0.01, 8.87, 27.23], [1.41, 9.26, 28.01], [9.17, 8.06, 28.16], [5.93, 2.07, 41.4], [6.95, 4.12, 40.73], [7.46, 2.59, 38.83], [8.49, 4.63, 37.92], [5.93, 2.07, 36.06], [6.96, 4.12, 35.14], [7.46, 2.58, 33.29], [8.49, 4.61, 32.4], [9.02, 3.1, 30.6], [7.0, 4.18, 29.49], [2.85, 1.05, 41.4], [3.88, 3.1, 40.73], [4.39, 1.56, 38.83], [5.42, 3.61, 37.92], [2.86, 1.05, 36.06], [3.89, 3.09, 35.14], [4.39, 1.56, 33.28], [5.42, 3.59, 32.35], [5.95, 2.08, 30.54], [3.88, 3.11, 29.5], [10.02, 0.03, 41.4], [0.81, 2.07, 40.73], [1.32, 0.54, 38.83], [2.35, 2.58, 37.92], [10.03, 0.02, 36.06], [0.81, 2.07, 35.14], [1.33, 0.54, 33.29], [2.35, 2.58, 32.36], [2.85, 1.05, 30.56], [0.8, 2.06, 29.59], [6.95, 9.24, 41.4], [7.97, 1.05, 40.73], [8.49, 9.75, 38.83], [9.51, 1.56, 37.92], [6.96, 9.24, 36.06], [7.98, 1.05, 35.14], [8.48, 9.76, 33.31], [9.51, 1.58, 32.42], [10.02, 0.05, 30.69], [7.99, 1.01, 29.58], [4.9, 5.15, 41.4], [5.93, 7.19, 40.73], [6.44, 5.66, 38.83], [7.46, 7.7, 37.92], [4.91, 5.14, 36.06], [5.93, 7.19, 35.14], [6.44, 5.65, 33.29], [7.45, 7.71, 32.42], [7.98, 6.15, 30.66], [5.96, 7.17, 29.51], [1.83, 4.12, 41.4], [2.85, 6.17, 40.73], [3.37, 4.63, 38.83], [4.39, 6.68, 37.92], [1.84, 4.12, 36.06], [2.86, 6.17, 35.14], [3.38, 4.63, 33.29], [4.4, 6.68, 32.35], [4.94, 5.14, 30.56], [2.89, 6.11, 29.5], [9.0, 3.1, 41.4], [10.02, 5.15, 40.73], [0.3, 3.61, 38.83], [1.32, 5.66, 37.92], [9.0, 3.1, 36.06], [10.03, 5.14, 35.14], [0.31, 3.6, 33.3], [1.34, 5.63, 32.41], [1.81, 4.11, 30.59], [10.01, 5.15, 29.68], [3.88, 8.22, 41.4], [4.9, 0.03, 40.73], [5.42, 8.73, 38.83], [6.44, 0.54, 37.92], [3.88, 8.21, 36.06], [4.91, 0.02, 35.14], [5.41, 8.73, 33.29], [6.43, 0.55, 32.37], [6.94, 9.24, 30.63], [4.92, 0.02, 29.51], [0.81, 7.19, 41.4], [1.83, 9.24, 40.73], [2.34, 7.7, 38.83], [3.37, 9.75, 37.92], [0.81, 7.19, 36.06], [1.84, 9.24, 35.14], [2.36, 7.7, 33.29], [3.37, 9.75, 32.35], [3.88, 8.21, 30.54], [1.77, 9.24, 29.62], [7.97, 6.17, 41.4], [9.0, 8.22, 40.73], [9.51, 6.68, 38.83], [0.3, 8.73, 37.92], [7.98, 6.17, 36.06], [9.0, 8.21, 35.14], [9.52, 6.67, 33.31], [0.31, 8.72, 32.44], [0.84, 7.14, 30.66], [9.02, 8.19, 29.79]], "relaxed_positions_A": [[3.49, 2.33, 6.6], [5.06, 0.03, 6.64], [4.61, 1.43, 7.3], [4.05, 5.01, 7.75], [1.18, 4.82, 7.86], [3.74, 0.78, 8.61], [1.82, 2.1, 8.11], [3.84, 8.92, 7.87], [5.82, 2.28, 8.06], [2.65, 5.07, 8.54], [5.63, 8.19, 8.51], [9.8, 1.55, 8.5], [9.57, 5.41, 9.24], [5.77, 4.24, 8.86], [7.5, 6.41, 9.19], [8.19, 3.72, 8.86], [2.71, 3.66, 9.5], [2.65, 6.43, 9.41], [9.01, 2.44, 9.54], [6.51, 7.58, 9.71], [1.73, 1.22, 10.3], [3.14, 9.02, 10.12], [7.3, 8.87, 10.4], [8.12, 1.49, 10.53], [9.4, 9.43, 10.61], [5.98, 0.85, 10.55], [10.0, 3.43, 10.52], [5.53, 6.95, 10.88], [2.54, 0.01, 11.01], [5.63, 3.02, 10.98], [9.67, 7.29, 11.04], [1.87, 3.36, 11.51], [3.34, 6.97, 11.34], [3.84, 4.78, 11.77], [1.18, 5.47, 11.64], [1.36, 9.54, 11.93], [3.79, 0.63, 11.88], [0.01, 6.4, 12.28], [5.08, 3.88, 12.28], [8.9, 9.62, 12.66], [6.46, 0.61, 12.66], [9.02, 5.5, 12.89], [6.34, 4.73, 12.89], [6.85, 6.85, 13.1], [8.51, 3.39, 13.1], [0.61, 7.29, 13.49], [4.51, 2.95, 13.49], [7.68, 0.0, 13.55], [0.39, 3.17, 13.61], [4.73, 7.06, 13.61], [4.29, 0.83, 14.0], [0.83, 9.41, 14.0], [2.17, 1.34, 14.22], [2.95, 8.9, 14.22], [7.06, 9.02, 14.45], [8.29, 1.22, 14.45], [3.84, 7.68, 14.83], [1.28, 2.56, 14.83], [7.06, 6.34, 15.22], [8.29, 3.9, 15.22], [2.17, 3.78, 15.45], [2.95, 6.46, 15.45], [4.29, 4.29, 15.66], [0.83, 5.95, 15.66], [4.73, 8.29, 16.05], [0.39, 1.95, 16.05], [7.68, 5.12, 16.11], [0.61, 8.06, 16.17], [4.51, 2.17, 16.17], [6.85, 8.51, 16.56], [8.51, 1.73, 16.56], [9.02, 9.85, 16.78], [6.34, 0.39, 16.78], [6.46, 4.51, 17.01], [8.9, 5.73, 17.01], [5.12, 1.28, 17.39], [10.24, 8.96, 17.39], [3.78, 4.51, 17.78], [1.34, 5.73, 17.78], [3.9, 0.39, 18.01], [1.22, 9.85, 18.01], [1.73, 1.73, 18.22], [3.39, 8.51, 18.22], [5.73, 2.17, 18.61], [9.62, 8.06, 18.61], [2.56, 5.12, 18.67], [5.5, 8.29, 18.73], [9.85, 1.95, 18.73], [9.41, 5.95, 19.12], [5.95, 4.29, 19.12], [7.29, 6.46, 19.34], [8.06, 3.78, 19.34], [1.95, 3.9, 19.57], [3.17, 6.34, 19.57], [8.96, 2.56, 19.95], [6.4, 7.68, 19.95], [1.95, 1.22, 20.34], [3.17, 9.02, 20.34], [7.29, 8.9, 20.57], [8.06, 1.34, 20.57], [9.41, 9.41, 20.78], [5.95, 0.83, 20.78], [9.85, 3.17, 21.17], [5.5, 7.06, 21.17], [2.56, 0.0, 21.23], [5.73, 2.95, 21.29], [9.62, 7.29, 21.29], [1.73, 3.39, 21.68], [3.39, 6.85, 21.68], [3.9, 4.73, 21.9], [1.22, 5.5, 21.9], [1.32, 9.65, 22.09], [3.74, 0.61, 22.18], [0.02, 6.42, 22.49], [5.12, 3.84, 22.53], [8.87, 9.58, 22.89], [6.39, 0.49, 22.88], [9.09, 5.59, 23.28], [6.37, 4.76, 23.06], [6.73, 6.86, 23.45], [8.53, 3.45, 23.37], [0.76, 7.35, 23.6], [4.54, 2.93, 23.73], [7.65, 10.19, 23.78], [0.45, 3.34, 23.97], [4.67, 7.06, 23.93], [4.24, 0.9, 24.23], [0.84, 9.47, 24.22], [2.16, 1.44, 24.62], [2.96, 8.94, 24.46], [7.08, 9.01, 24.74], [8.24, 1.25, 24.58], [3.79, 7.73, 25.17], [1.34, 2.72, 25.23], [6.98, 6.32, 25.86], [7.97, 3.85, 25.43], [2.27, 3.91, 25.83], [2.9, 6.55, 25.84], [3.84, 4.79, 27.32], [0.81, 5.86, 25.46], [4.72, 8.39, 26.31], [0.32, 2.3, 26.41], [7.9, 5.08, 26.49], [0.53, 7.92, 26.07], [6.69, 8.32, 26.92], [8.61, 1.75, 26.69], [9.5, 10.06, 26.57], [7.1, 4.33, 27.79], [9.35, 5.59, 26.91], [0.07, 8.88, 27.26], [1.45, 9.29, 28.06], [9.22, 8.1, 28.21], [5.96, 2.08, 41.42], [6.99, 4.13, 40.75], [7.5, 2.59, 38.84], [8.53, 4.64, 37.94], [5.97, 2.08, 36.08], [6.99, 4.12, 35.16], [7.5, 2.59, 33.31], [8.53, 4.62, 32.41], [9.03, 3.1, 30.58], [7.02, 4.18, 29.44], [2.89, 1.06, 41.42], [3.92, 3.1, 40.75], [4.43, 1.57, 38.84], [5.45, 3.61, 37.94], [2.9, 1.05, 36.08], [3.92, 3.1, 35.16], [4.43, 1.56, 33.3], [5.47, 3.6, 32.35], [5.98, 2.07, 30.51], [3.92, 3.14, 29.49], [10.06, 0.03, 41.42], [0.84, 2.08, 40.75], [1.36, 0.54, 38.84], [2.38, 2.59, 37.94], [10.06, 0.03, 36.08], [0.85, 2.07, 35.16], [1.37, 0.55, 33.3], [2.39, 2.59, 32.38], [2.89, 1.06, 30.54], [0.83, 2.09, 29.56], [6.99, 9.25, 41.42], [8.01, 1.05, 40.75], [8.52, 9.76, 38.84], [9.55, 1.57, 37.94], [6.99, 9.24, 36.08], [8.02, 1.05, 35.16], [8.52, 9.76, 33.31], [9.54, 1.58, 32.43], [10.05, 0.08, 30.65], [8.01, 1.01, 29.57], [4.94, 5.15, 41.42], [5.96, 7.2, 40.75], [6.48, 5.66, 38.84], [7.5, 7.71, 37.94], [4.94, 5.15, 36.08], [5.97, 7.19, 35.16], [6.47, 5.65, 33.31], [7.48, 7.7, 32.42], [8.0, 6.13, 30.63], [5.98, 7.17, 29.45], [1.87, 4.13, 41.42], [2.89, 6.17, 40.75], [3.4, 4.64, 38.84], [4.43, 6.68, 37.94], [1.87, 4.12, 36.08], [2.9, 6.17, 35.16], [3.43, 4.64, 33.3], [4.44, 6.69, 32.36], [4.99, 5.15, 30.53], [2.94, 6.13, 29.47], [9.03, 3.1, 41.42], [10.06, 5.15, 40.75], [0.33, 3.61, 38.84], [1.36, 5.66, 37.94], [9.04, 3.1, 36.08], [10.06, 5.15, 35.16], [0.34, 3.61, 33.31], [1.38, 5.65, 32.42], [1.86, 4.12, 30.57], [10.07, 5.16, 29.62], [3.91, 8.22, 41.42], [4.94, 0.03, 40.75], [5.45, 8.73, 38.84], [6.48, 0.54, 37.94], [3.92, 8.22, 36.08], [4.95, 0.03, 35.16], [5.45, 8.73, 33.3], [6.47, 0.57, 32.38], [6.95, 9.25, 30.6], [4.97, 0.02, 29.49], [0.84, 7.2, 41.42], [1.87, 9.25, 40.75], [2.38, 7.71, 38.84], [3.41, 9.76, 37.94], [0.85, 7.2, 36.08], [1.87, 9.24, 35.16], [2.4, 7.71, 33.3], [3.41, 9.76, 32.35], [3.94, 8.22, 30.51], [1.83, 9.24, 29.65], [8.01, 6.18, 41.42], [9.03, 8.22, 40.75], [9.55, 6.69, 38.84], [0.33, 8.73, 37.94], [8.02, 6.17, 36.08], [9.04, 8.22, 35.16], [9.56, 6.67, 33.32], [0.35, 8.72, 32.43], [0.88, 7.14, 30.63], [9.03, 8.2, 29.82]], "largest_force_eV_per_A": 0.073}, "notes_on_the_results": {"warnings": ["Bi₄Si₃O₁₂'s bare levels, and so the dipole, are those of its partly filled plane, and may be far from a real surface's. So may the line-up, where the crystals hardly bond.", "The joined cell has rearranged, moving an atom of Bi in Bi₄Si₃O₁₂ by 1.6 Å, and another search could end elsewhere.", "Alone, the slab of Bi₄Si₃O₁₂ has rearranged, moving an atom of O by 1.8 Å. Its bare levels are that slab's, and the work is measured against it.", "The comparison with measurements had no search of the whole zone, and took every spin–orbit shift from r²SCAN, so it doesn't test how the edges of Bi₄Si₃O₁₂ are found here."]}, "run_times": ["structure search with the learned potential PET-MAD and D3 (252 atoms): 1,193 s on 16 vCPUs (AMD EPYC).", "r²SCAN+rVV10 potentials and edges of a bulk crystal in our DFT code (38 atoms): 25 s on 16 vCPUs (AMD EPYC).", "HSE06 band edges of a bulk crystal in our DFT code (38 atoms): 42 s on 60 vCPUs (AMD EPYC).", "r²SCAN+rVV10 relaxation of a slab in our DFT code, 3 runs (100 to 252 atoms): 148 to 1,139 s each on 16 vCPUs (AMD EPYC, Intel Xeon).", "r²SCAN+rVV10 single point of a slab in our DFT code (252 atoms): 314 s on 60 vCPUs (AMD EPYC).", "r²SCAN+rVV10 single point of a slab in our DFT code, 2 runs (100 to 152 atoms): 93 to 215 s each on 16 vCPUs (AMD EPYC).", "HSE06 band edges of Bi₄Si₃O₁₂, at listed points and over the zone, in our DFT code (38 atoms): 83 s on 16 vCPUs (Intel Xeon).", "HSE06 band edges of Bi₄Si₃O₁₂ over the zone, without and with spin–orbit coupling, each started from r²SCAN, in our DFT code (38 atoms): 3,776 s on 16 vCPUs (Intel Xeon)."]}